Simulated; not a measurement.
{"formula": "Mn4Pt15Ga", "space_group": "P4/mmm", "property": "magnetocrystalline anisotropy and orbital moments", "method": {"name": "r²SCAN with spin–orbit coupling, in the projected form, by second variation, summed by tetrahedra", "program": "dft", "known_error": "On 20 ferromagnetic metals in our tests, given their measured structures and orders, it had the measured easy direction for 16 and the anisotropy constant within a factor of two for 10, but another order can reverse its sign. r²SCAN has no unique form for spins that can tilt. On 60 random magnets with small cells, in the DFT code but with smearing, older PAW data and coarser k-meshes, the spin–orbit part in its multicollinear form, which we trust less, differed from the projected form's by a median of 21%, and had the other sign for 6. In the projected form, second variation came within 10% of self-consistent runs for 56 of the 58 of those that had both."}, "notes": ["The anisotropy field is 2K/M, the magnetic hardness is √(K/μ₀M²), and the bound on the energy product is for a coercivity as large as that field.", "With so heavy an element, second variation can be a third off a self-consistent result.", "The anisotropy is for 0 K, and includes the dipolar energy. We haven't tested the orbital moments against measurements.", "An element's sites are numbered as they come in the structure.", "The remaining notes are on the crystal's structure and ground state.", "r²SCAN can give a metal moments that are too large, or that the real one lacks, and can choose the wrong order."], "structure": {"cell": {"a": 3.912, "c": 19.519}, "sites": [["Mn", "2g", 0, 0, 0.1998], ["Mn", "2g", 0, 0, 0.4], ["Pt", "1c", 0.5, 0.5, 0], ["Pt", "2e", 0, 0.5, 0.5], ["Pt", "2h", 0.5, 0.5, 0.1996], ["Pt", "2h", 0.5, 0.5, 0.4001], ["Pt", "4i", 0, 0.5, 0.0997], ["Pt", "4i", 0, 0.5, 0.2999], ["Ga", "1a", 0, 0, 0]], "relaxed_in": "r²SCAN", "starting_structure": "a guess, made by putting other elements into another crystal's structure, and relaxing or resizing it with learned potentials"}, "values": {"anisotropy_constant_MJ_per_m3": 0.41, "anisotropy_energy_meV_per_magnetic_atom": 0.19, "easy_axis": "c", "direction_is_clear_of_the_k_point_error": true, "anisotropy_field_T": 1.4, "magnetic_hardness_parameter": 0.99, "bound_on_the_energy_product_kJ_per_m3": 104, "spin_magnetisation_T": 0.72, "orbital_moments_μB": {"spins along c": {"Mn1": 0.021, "Mn2": 0.022, "Pt1": -0.006, "Pt2": 0.022, "Pt3": 0.023, "Pt4": 0.029, "Pt5": 0.006, "Pt6": 0.018}, "spins along [110]": {"Mn1": 0.025, "Mn2": 0.021, "Pt1": 0.002, "Pt2": 0.025, "Pt3": 0.014, "Pt4": 0.023, "Pt5": 0.001, "Pt6": 0.022}}}, "ground_state": {"method": "r²SCAN", "program": "dft", "energy_above_hull_meV_per_atom": 6, "magnetic_order": "ferromagnetic"}, "notes_on_the_results": {"notes": ["Spin–orbit coupling is added to the collinear state by second variation. In r²SCAN the spin moments within atomic spheres are Mn1 4.07, Mn2 4.06, Pt1 0.03, Pt2 0.22, Pt3 0.18, Pt4 0.22, Pt5 0.10, Pt6 0.21 μB.", "The easy axis is c. Spins at right angles to it, along [110], cost 0.189 meV per magnetic atom more, so K = 0.41 MJ/m³, to within about 0.12 from the k-points and how they are summed.", "In meV per magnetic atom, the energy along [110] less that along c is made of +0.109 from spin–orbit coupling in second variation with smearing, +0.103 from removing the smearing and −0.024 from the dipolar fields between the atoms (without a sample's shape). Half the change in each element's spin–orbit energy is Mn +0.022, Pt +0.072, Ga −0.001. That splits what two elements cause together equally between them, and would add up to the first part if second order were exact. The shares leave out what removing the smearing adds, so they are at best a rough guide to which element causes the anisotropy.", "Orbital moments are means over a site's atoms, projected on orthogonalised (Löwdin) atomic orbitals, in second variation, and positive where parallel to the atom's spin.", "The dipolar part is summed over the spin density of the run without spin–orbit coupling. It leaves out each atom's field on itself, taking an atom to be all the points that lie nearest to it.", "In its projected form, r²SCAN sees the spin density only along the direction that is being tested, so a tilt of the spins away from that direction has no exchange field.", "The finest k-mesh has 4,374 points. The directions' energies are summed on it by tetrahedra, which have no smearing but converge more slowly with the k-mesh. The density, the spin and orbital moments and the elements' shares have a Gaussian smearing of 0.1 eV. The PAW data and the cutoff, of 627 eV, are the defaults of the DFT code."]}, "run_times": {"this_property": ["r²SCAN single point (20 atoms, 162 k-points, spin-polarised): 44 s on 8 vCPUs (Intel Xeon).", "NumPy and SciPy, dipolar sum over the spin density: 12 s on 8 vCPUs (Intel Xeon).", "r²SCAN single point with force-theorem magnetic anisotropy, continued from the converged state, 3 runs (20 atoms, 162 k-points, spin-polarised): from 2.4 min to 13 min (4,374-point k-mesh for the non-self-consistent bands) on 8 vCPUs (Intel Xeon), summing to 22 min.", "Together these used 3.1 vCPU-hours."]}}